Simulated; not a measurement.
{"subject": "Diffusion of the Ni interstitial along the Σ5 (310)[001] symmetric tilt boundary of NiSi2 (fluorite)", "series": ["Interstitials diffusing along the Σ5 (310)[001] symmetric tilt boundary of NiSi2 (fluorite), in which the moving element changes", "Diffusion of the Ni interstitial along grain boundaries of NiSi2 (fluorite), in which the boundary changes"], "method": "Plane-wave PAW r²SCAN, at a cutoff of 480 eV, with no spin–orbit coupling, zero-point energy, tunnelling or entropy. The periodic cell has 168 sites and one defect, 10.1 Å from its images. Its size is fixed, as are the atoms at its second boundary, 12.3 Å away. The perfect crystal's cell has 96 sites, and meshes that are about as dense. A learned potential proposed the defect's forms and the hops between them, some of several atoms at once, within about 4.5 Å of the boundary. An optimiser of ours then relaxed on r²SCAN's forces the forms that might be lowest, and the forms and saddles of the lowest routes, aiming at 0.03 eV/Å, on 4 k-points and with a Gaussian smearing of 0.25 eV. Those runs had no spin. Each relaxed hop was traced from end to end, in steps that move no atom by more than about 1 Å, so a short one may have no points but its ends and its top. No frequencies were calculated. Each energy is a single point on 28 k-points, with a search for lower electronic states, extrapolated from a smearing of 0.15 eV. There the program solves a few k-points and interpolates to the rest, and the search's trials take a coarser mesh. The other methods are such single points on r²SCAN's deciding structures, on 28 k-points, scaled to their own volume of NiSi2: PBEsol (360 eV, lengths × 1.0007) and RPBE (360 eV, lengths × 1.0174). Lengths, charges and moments are r²SCAN's. A route is a chain of hops that carries the defect on without end, at least partly along the named direction, and its migration barrier is its highest point over that defect's lowest form. Forms with Ni on the other element's site, beside an extra atom of that, were sought too, and a barrier counts from one if it's lowest. Hops to them weren't sought systematically, though any that turned up count, and that atom wasn't followed away. The clean boundary has the crystal's composition, and a strongly bound defect may mean that a real one doesn't. Each migration barrier counts from the lowest state in its own cell, so where the boundary binds the mover it can have a higher one than the crystal and still carry more.", "known_errors": "In random cases without a gap, a second search, twice as hard and on another potential, changed the easiest direction's value by 0.03 eV on average (2% of the mean value), and by over 0.1 eV in 4 of 32, and the other direction's by 0.02 eV on average (1% of the mean value), and by over 0.1 eV in 3 of 32. In tests, mostly of metals' grain boundaries, a new search in a cell of about twice the area changed the easiest direction's value by 0.15 eV on average (8% of the mean value), and by over 0.1 eV in 7 of 12, and the other direction's by 0.13 eV on average (6% of the mean value), and by over 0.1 eV in 3 of 11. One ordered boundary or interface at 0 K isn't a real one, which is more disordered and has many routes. ", "lab_check": "Too few measurements could be compared to pass or fail our migration barriers in conducting compounds. The mean error of r²SCAN was 1.56 eV for 3 loosely measured activation energies of guests in films of TiN (205% of their size, with all of ours too high). Such measurements disagree widely, and a film may have open gaps between its grains.", "clean_boundary": {"method": "r²SCAN", "crystal": "fluorite", "sigma": 5, "disorientation_deg": 36.87, "energy_J_m2": 0.841, "excess_volume_A": 0.36, "roomiest_hole_radius_A": 2.58, "roomiest_hole_radius_in_the_bulk_A": 2.33, "repeat_in_coincidence_cells": 1, "found_by": "A search of 4,698 trials on interatomic potentials, ranked by the learned PET-MAD, varied the grains' slide, the boundary's number of atoms and its repeat, at the crystal's composition. r²SCAN relaxed the lowest candidates, and this is the lowest of those that ended soundly, or the simplest that ties with it."}, "doubts": ["Some of these results are doubtful; see the notes after them."], "in_the_perfect_crystal": [{"defect": "the Ni interstitial", "searched": {"PET-MAD": {"starts": 144, "forms": 6, "paths": 185}, "r²SCAN": {"forms": 6, "paths": 1}}, "forms": [{"form": "A", "atoms_between_sites": ["Ni"], "Ni_atom_farthest_off_a_site": {"neighbours_A": {"Si": [2.4, 2.4, 2.41, 2.41, 2.41, 2.41, 2.42, 2.42], "Ni": [2.71, 2.71, 2.71, 2.71, 2.72, 2.73]}, "next_atom_beyond_those_A": 4.46, "Voronoi_volume_A3": 10.6, "from_the_nearest_Ni_site_A": 2.68, "Bader_charge_e": -0.13}, "host_atoms_well_off_their_sites": 1, "over_the_lowest_form_eV": {"r²SCAN": 0.0}}, {"form": "B", "antisites": ["Ni on Si"], "atoms_between_sites": ["Si"], "Ni_atom_farthest_off_a_site": {"neighbours_A": {"Si": [2.14, 2.35, 2.35, 2.35], "Ni": [2.31, 2.56, 2.56, 2.56]}, "next_atom_beyond_those_A": 3.06, "Voronoi_volume_A3": 12.9, "from_the_nearest_Ni_site_A": 1.98, "Bader_charge_e": -0.4}, "host_atoms_well_off_their_sites": 2, "over_the_lowest_form_eV": {"r²SCAN": 1.45}}, {"form": "C", "antisites": ["Ni on Si", "Si on Ni"], "atoms_between_sites": ["Ni"], "Ni_atom_farthest_off_a_site": {"neighbours_A": {"Si": [2.28, 2.28, 2.29, 2.3, 2.49, 2.5, 2.57], "Ni": [2.48, 2.54, 2.69, 2.7, 2.78, 2.79]}, "next_atom_beyond_those_A": 3.15, "Voronoi_volume_A3": 10.5, "from_the_nearest_Ni_site_A": 2.4, "Bader_charge_e": -0.3}, "host_atoms_well_off_their_sites": 3, "over_the_lowest_form_eV": {"r²SCAN": 1.47}}, {"form": "D", "antisites": ["Ni on Si", "Si on Ni"], "atoms_between_sites": ["Ni"], "Ni_atom_farthest_off_a_site": {"neighbours_A": {"Si": [2.16, 2.27, 2.28, 2.31, 2.47, 2.67, 2.68, 2.76], "Ni": [2.43, 2.56, 2.57]}, "next_atom_beyond_those_A": 3.03, "Voronoi_volume_A3": 10.6, "from_the_nearest_Ni_site_A": 2.25, "Bader_charge_e": -0.47}, "host_atoms_well_off_their_sites": 3, "over_the_lowest_form_eV": {"r²SCAN": 1.68}}, {"form": "E", "antisites": ["Ni on Si", "Ni on Si", "Si on Ni"], "atoms_between_sites": ["Si"], "Ni_atom_farthest_off_a_site": {"neighbours_A": {"Si": [2.25, 2.52, 2.52, 2.65, 2.65, 2.66, 2.68], "Ni": [2.5, 2.51, 2.51]}, "next_atom_beyond_those_A": 3.42, "Voronoi_volume_A3": 13.8, "from_the_nearest_Ni_site_A": 2.27, "Bader_charge_e": -0.13}, "host_atoms_well_off_their_sites": 4, "over_the_lowest_form_eV": {"r²SCAN": 3.0}}, {"form": "F", "atoms_between_sites": ["Ni", "Ni"], "Ni_atom_farthest_off_a_site": {"neighbours_A": {"Si": [2.37, 2.37, 2.39, 2.39, 2.41, 2.41, 2.42, 2.43], "Ni": [2.66, 2.68, 2.7, 2.72, 2.75]}, "next_atom_beyond_those_A": 3.82, "Voronoi_volume_A3": 10.6, "from_the_nearest_Ni_site_A": 2.68, "Bader_charge_e": -0.23}, "host_atoms_well_off_their_sites": 2, "over_the_lowest_form_eV": {"r²SCAN": 3.05}}], "main_hops": [{"hop": 1, "between_forms": ["A", "B"], "atoms_that_move_A": [["Ni", 2.24], ["Si", 1.77]], "Ni_at_the_top": {"neighbours_A": {"Si": [2.15, 2.24, 2.24, 2.37], "Ni": [2.35, 2.4, 2.41]}, "next_atom_beyond_those_A": 3.03, "Voronoi_volume_A3": 12.7, "Bader_charge_e": -0.51}, "top_over_its_two_ends_eV": {"r²SCAN": [1.69, 0.24]}, "top_over_the_lowest_form_eV": {"r²SCAN": 1.69}}], "lowest_route_in_any_direction": {"hops_in_a_repeat": 2, "repeat_A": 3.8, "highest_hop": 1, "migration_barrier_eV": {"r²SCAN": 1.69, "PBEsol": 1.6, "RPBE": 1.4}}}], "at_the_boundary": [{"defect": "the Ni interstitial", "searched": {"PET-MAD": {"starts": 300, "forms": 43, "paths": 992}, "r²SCAN": {"forms": 13, "paths": 9, "further_tops_looked_at": 7}}, "forms": [{"form": "A", "antisites": ["Ni on Si"], "atoms_between_sites": ["Ni", "Si"], "Ni_atom_farthest_off_a_site": {"height_A": 1.16, "neighbours_A": {"Si": [2.23, 2.3, 2.36, 2.42, 2.47, 2.7], "Ni": [2.43, 2.53, 2.75]}, "next_atom_beyond_those_A": 3.65, "Voronoi_volume_A3": 13.3, "from_the_nearest_Ni_site_A": 2.15, "Bader_charge_e": -0.36}, "host_atoms_well_off_their_sites": 3, "over_the_lowest_form_eV": {"r²SCAN": 0.0}}, {"form": "B", "antisites": ["Ni on Si", "Si on Ni"], "atoms_between_sites": ["Ni"], "Ni_atom_farthest_off_a_site": {"height_A": 2.66, "neighbours_A": {"Si": [2.35, 2.41, 2.43, 2.55, 2.57, 2.65], "Ni": [2.47, 2.54, 2.57, 2.59]}, "next_atom_beyond_those_A": 3.61, "Voronoi_volume_A3": 13.0, "from_the_nearest_Ni_site_A": 2.24, "Bader_charge_e": -0.17}, "host_atoms_well_off_their_sites": 3, "over_the_lowest_form_eV": {"r²SCAN": 0.15}}, {"form": "C", "atoms_between_sites": ["Ni"], "Ni_atom_farthest_off_a_site": {"height_A": 0.42, "neighbours_A": {"Si": [2.18, 2.26, 2.33, 2.36, 2.44], "Ni": [2.47, 2.57, 2.87]}, "next_atom_beyond_those_A": 3.35, "Voronoi_volume_A3": 13.6, "from_the_nearest_Ni_site_A": 2.35, "Bader_charge_e": -0.5}, "host_atoms_well_off_their_sites": 1, "over_the_lowest_form_eV": {"r²SCAN": 0.21}}, {"form": "D", "atoms_between_sites": ["Ni", "Si"], "Ni_atom_farthest_off_a_site": {"height_A": 0.43, "neighbours_A": {"Si": [2.21, 2.23, 2.34, 2.35, 2.38], "Ni": [2.43, 2.55]}, "next_atom_beyond_those_A": 3.04, "Voronoi_volume_A3": 13.6, "from_the_nearest_Ni_site_A": 2.25, "Bader_charge_e": -0.5}, "host_atoms_well_off_their_sites": 1, "over_the_lowest_form_eV": {"r²SCAN": 0.28}}, {"form": "E", "atoms_between_sites": ["Ni"], "Ni_atom_farthest_off_a_site": {"height_A": 0.57, "neighbours_A": {"Si": [2.18, 2.21, 2.22, 2.27, 2.29], "Ni": [2.3]}, "next_atom_beyond_those_A": 2.85, "Voronoi_volume_A3": 12.8, "from_the_nearest_Ni_site_A": 1.65, "Bader_charge_e": -0.93}, "host_atoms_well_off_their_sites": 1, "over_the_lowest_form_eV": {"r²SCAN": 0.37}}, {"form": "F", "atoms_between_sites": ["Ni", "Ni", "Si", "Si"], "Ni_atom_farthest_off_a_site": {"height_A": 0.45, "neighbours_A": {"Si": [2.15, 2.26, 2.27, 2.33, 2.35], "Ni": [2.39, 2.56]}, "next_atom_beyond_those_A": 3.56, "Voronoi_volume_A3": 13.3, "from_the_nearest_Ni_site_A": 2.19, "Bader_charge_e": -0.68}, "host_atoms_well_off_their_sites": 3, "over_the_lowest_form_eV": {"r²SCAN": 0.41}}, {"form": "G", "atoms_between_sites": ["Ni", "Ni", "Si"], "Ni_atom_farthest_off_a_site": {"height_A": 0.45, "neighbours_A": {"Si": [2.2, 2.25, 2.32, 2.36, 2.37], "Ni": [2.43, 2.55]}, "next_atom_beyond_those_A": 3.16, "Voronoi_volume_A3": 13.7, "from_the_nearest_Ni_site_A": 2.22, "Bader_charge_e": -0.51}, "host_atoms_well_off_their_sites": 1, "over_the_lowest_form_eV": {"r²SCAN": 0.47}}, {"form": "H", "antisites": ["Ni on Si"], "atoms_between_sites": ["Ni", "Si", "Si"], "Ni_atom_farthest_off_a_site": {"height_A": 0.29, "neighbours_A": {"Si": [2.19, 2.23, 2.25, 2.29, 2.34, 2.37], "Ni": [2.53]}, "next_atom_beyond_those_A": 3.23, "Voronoi_volume_A3": 12.6, "from_the_nearest_Ni_site_A": 2.41, "Bader_charge_e": -0.88}, "host_atoms_well_off_their_sites": 2, "over_the_lowest_form_eV": {"r²SCAN": 0.48}}, {"form": "I", "atoms_between_sites": ["Ni"], "Ni_atom_farthest_off_a_site": {"height_A": 0.27, "neighbours_A": {"Si": [2.19, 2.22, 2.23, 2.31, 2.33]}, "next_atom_beyond_those_A": 2.59, "Voronoi_volume_A3": 11.7, "from_the_nearest_Ni_site_A": 2.47, "Bader_charge_e": -0.54}, "host_atoms_well_off_their_sites": 1, "over_the_lowest_form_eV": {"r²SCAN": 0.56}}, {"form": "J", "atoms_between_sites": ["Ni"], "Ni_atom_farthest_off_a_site": {"height_A": 0.39, "neighbours_A": {"Si": [2.16, 2.35, 2.36, 2.41, 2.48], "Ni": [2.5, 2.61]}, "next_atom_beyond_those_A": 2.88, "Voronoi_volume_A3": 13.7, "from_the_nearest_Ni_site_A": 2.35, "Bader_charge_e": -0.41}, "host_atoms_well_off_their_sites": 1, "over_the_lowest_form_eV": {"r²SCAN": 0.57}}, {"form": "K", "atoms_between_sites": ["Ni", "Ni", "Si", "Si"], "Ni_atom_farthest_off_a_site": {"height_A": 1.32, "neighbours_A": {"Si": [2.17, 2.19, 2.2, 2.25, 2.47, 2.81], "Ni": [2.57, 2.64]}, "next_atom_beyond_those_A": 3.35, "Voronoi_volume_A3": 12.4, "from_the_nearest_Ni_site_A": 2.52, "Bader_charge_e": -0.79}, "host_atoms_well_off_their_sites": 2, "over_the_lowest_form_eV": {"r²SCAN": 1.19}}], "main_hops": [{"hop": 1, "between_forms": ["C", "D"], "atoms_that_move_A": [["Ni", 0.51]], "Ni_at_the_top": {"height_A": 1.01, "neighbours_A": {"Si": [2.26, 2.28, 2.37, 2.39, 2.41, 2.41, 2.43], "Ni": [2.7]}, "next_atom_beyond_those_A": 3.37, "Voronoi_volume_A3": 13.0, "Bader_charge_e": -0.57}, "top": "A saddle that converged only to 0.08 eV/Å.", "top_over_its_two_ends_eV": {"r²SCAN": [0.24, 0.16]}, "top_over_the_lowest_form_eV": {"r²SCAN": 0.44}}, {"hop": 2, "between_forms": ["D", "J"], "atoms_that_move_A": [["Ni", 2.28]], "Ni_at_the_top": {"height_A": 0.81, "neighbours_A": {"Si": [2.35, 2.48, 2.58, 2.6, 2.78, 2.86, 2.93, 2.97], "Ni": [2.55, 2.77, 2.94, 2.96]}, "next_atom_beyond_those_A": 3.08, "Voronoi_volume_A3": 14.3, "Bader_charge_e": 0.01}, "top_over_its_two_ends_eV": {"r²SCAN": [0.76, 0.47]}, "top_over_the_lowest_form_eV": {"r²SCAN": 1.04}}, {"hop": 3, "between_forms": ["I", "E"], "atoms_that_move_A": [["Ni", 2.12]], "Ni_at_the_top": {"height_A": 0.36, "neighbours_A": {"Si": [2.18, 2.23, 2.38, 2.61, 2.62], "Ni": [2.33, 2.54, 2.57]}, "next_atom_beyond_those_A": 2.98, "Voronoi_volume_A3": 12.3, "Bader_charge_e": -0.39}, "top_over_its_two_ends_eV": {"r²SCAN": [0.49, 0.68]}, "top_over_the_lowest_form_eV": {"r²SCAN": 1.05}}, {"hop": 4, "between_forms": ["A", "J"], "atoms_that_move_A": [["Ni", 2.3], ["Si", 1.88], ["Ni", 1.56]], "Ni_at_the_top": {"height_A": 0.21, "neighbours_A": {"Si": [2.21, 2.33, 2.35, 2.39], "Ni": [2.42]}, "next_atom_beyond_those_A": 2.7, "Voronoi_volume_A3": 15.2}, "top_over_its_two_ends_eV": {"r²SCAN": [1.2, 0.63]}, "top_over_the_lowest_form_eV": {"r²SCAN": 1.2}}, {"hop": 5, "between_forms": ["K", "A"], "atoms_that_move_A": [["Si", 1.47], ["Ni", 1.13], ["Si", 0.98]], "Si_at_the_top": {"height_A": 0.47, "neighbours_A": {"Ni": [2.19, 2.23, 2.28]}, "next_atom_beyond_those_A": 2.56, "Voronoi_volume_A3": 16.1, "Bader_charge_e": 0.53}, "top_over_its_two_ends_eV": {"r²SCAN": [0.07, 1.26]}, "top_over_the_lowest_form_eV": {"r²SCAN": 1.26}}, {"hop": 6, "between_forms": ["H", "K"], "atoms_that_move_A": [["Ni", 1.49], ["Si", 0.98]], "Ni_at_the_top": {"height_A": 0.93, "neighbours_A": {"Si": [2.14, 2.16, 2.18, 2.26, 2.28]}, "next_atom_beyond_those_A": 2.98, "Voronoi_volume_A3": 13.9, "Bader_charge_e": -0.95}, "top_over_its_two_ends_eV": {"r²SCAN": [0.86, 0.15]}, "top_over_the_lowest_form_eV": {"r²SCAN": 1.34}}, {"hop": 7, "between_forms": ["I", "D"], "atoms_that_move_A": [["Ni", 2.42]], "Ni_at_the_top": {"height_A": 0.21, "neighbours_A": {"Si": [2.16, 2.18, 2.24, 2.33, 2.54, 2.7], "Ni": [2.42, 2.77]}, "next_atom_beyond_those_A": 3.13, "Voronoi_volume_A3": 12.8, "Bader_charge_e": -0.61}, "top_over_its_two_ends_eV": {"r²SCAN": [0.83, 1.11]}, "top_over_the_lowest_form_eV": {"r²SCAN": 1.39}}, {"hop": 8, "between_forms": ["C", "E"], "atoms_that_move_A": [["Ni", 2.55], ["Ni", 2.41], ["Ni", 1.65]], "Ni_at_the_top": {"height_A": 1.1, "neighbours_A": {"Si": [2.14, 2.36, 2.38, 2.44], "Ni": [2.37]}, "next_atom_beyond_those_A": 2.7, "Voronoi_volume_A3": 15.7, "Bader_charge_e": -0.38}, "top_over_its_two_ends_eV": {"r²SCAN": [1.37, 1.2]}, "top_over_the_lowest_form_eV": {"r²SCAN": 1.58}}], "lowest_route_along_[001]": {"hops_in_a_repeat": 5, "repeat_A": {"[001]": 5.39, "[1-30]": 0.0}, "highest_hop": 6, "migration_barrier_eV": {"r²SCAN": 1.34, "PBEsol": 1.25, "RPBE": 1.2}}, "lowest_route_along_[1-30]": {"hops_in_a_repeat": 4, "repeat_A": {"[001]": 5.39, "[1-30]": 8.52}, "highest_hop": 8, "migration_barrier_eV": {"r²SCAN": 1.58, "PBEsol": 1.49, "RPBE": 1.3}}}], "result": {"in the perfect crystal": {"migration_barrier_eV": {"r²SCAN": 1.69, "PBEsol": 1.6, "RPBE": 1.4}}, "along [001]": {"migration_barrier_eV": {"r²SCAN": 1.34, "PBEsol": 1.25, "RPBE": 1.2}}, "along [1-30]": {"migration_barrier_eV": {"r²SCAN": 1.58, "PBEsol": 1.49, "RPBE": 1.3}}, "segregation_energy_eV_negative_if_bound": {"r²SCAN": -1.74, "PBEsol": -1.56, "RPBE": -1.54}, "easiest_top_over_the_lowest_state_in_the_perfect_crystal_eV": {"r²SCAN": -0.41, "PBEsol": -0.31, "RPBE": -0.35}, "easiest_direction_less_the_perfect_crystal_eV": {"r²SCAN": -0.35, "PBEsol": -0.34, "RPBE": -0.2}, "agreement": "The methods agree on the sign. In r²SCAN, PBEsol and RPBE the migration barrier is lower along the boundary. They span 0.15 eV, or 43% of the largest.", "with_the_segregation_energy_counted": {"about": "That difference plus the segregation energy is the change in the activation energy of the flux that this defect carries, while it's dilute and in equilibrium with the perfect crystal. A strongly bound one soon fills its sites, and then gains less. Another defect may carry more.", "easiest_direction_less_the_perfect_crystal_eV": {"r²SCAN": -2.1, "PBEsol": -1.9, "RPBE": -1.75}, "agreement": "The methods agree on the sign. In r²SCAN, PBEsol and RPBE that flux has a lower activation energy along the boundary. They span 0.35 eV, or 17% of the largest."}, "log10_rates": {"about": "The common logarithm of (kT/h) exp(−E/kT), per second, with that migration barrier as E. The prefactor is assumed, and entropies and correlation are left out, so it may be off by a few powers of ten. It's for a defect that is already there.", "at_100_C": {"easiest direction": {"r²SCAN": -5.2, "PBEsol": -4.0, "RPBE": -3.3, "spread": 1.9}, "perfect crystal": {"r²SCAN": -9.9, "PBEsol": -8.7, "RPBE": -6.0, "spread": 3.9}}, "at_400_C": {"easiest direction": {"r²SCAN": 3.1, "PBEsol": 3.8, "RPBE": 4.2, "spread": 1.1}, "perfect crystal": {"r²SCAN": 0.5, "PBEsol": 1.2, "RPBE": 2.7, "spread": 2.2}}}}, "structures": {"of": "the Ni interstitial, at the boundary, relaxed in r²SCAN", "cell_A": [[5.3861, 8.5162, 0.0], [-5.3861, 8.5162, 0.0], [0.0, 0.0, 24.5604]], "boundary_at_z_A": 12.28, "symbols": "Si Si Si Si Si Si Si Si Si Si Si Si Si Si Si Si Ni Ni Ni Ni Ni Ni Ni Ni Ni Ni Si Si Si Si Si Si Si Si Si Si Si Si Si Si Si Si Si Si Si Si Si Si Si Si Si Si Si Si Si Si Si Si Si Si Si Si Si Si Si Si Si Si Si Si Si Si Si Si Si Si Si Si Si Si Si Si Si Si Si Si Si Si Si Si Si Si Si Si Si Si Si Si Si Si Si Si Si Si Si Si Si Si Si Si Si Si Si Si Si Si Si Si Si Si Si Si Ni Ni Ni Ni Ni Ni Ni Ni Ni Ni Ni Ni Ni Ni Ni Ni Ni Ni Ni Ni Ni Ni Ni Ni Ni Ni Ni Ni Ni Ni Ni Ni Ni Ni Ni Ni Ni Ni Ni Ni Ni Ni Ni Ni Ni Ni Ni", "lowest_form_A": [[1.49, 0.48, 1.1], [3.96, 0.62, 1.16], [1.39, 1.93, 22.72], [4.0, 2.03, 22.74], [3.91, 4.52, 23.6], [1.41, 4.79, 23.68], [4.14, 7.03, 24.36], [0.13, 2.95, 24.47], [1.49, 9.0, 1.1], [3.96, 9.14, 1.16], [1.39, 10.44, 22.72], [4.0, 10.54, 22.74], [3.91, 13.04, 23.6], [1.41, 13.3, 23.68], [4.14, 15.54, 24.36], [0.13, 11.46, 24.47], [2.83, 5.17, 0.98], [0.07, 2.16, 1.95], [5.24, 6.17, 22.59], [2.83, 0.36, 23.68], [1.24, 7.05, 24.38], [2.83, 13.69, 0.98], [0.07, 10.68, 1.95], [5.24, 14.68, 22.59], [2.83, 8.87, 23.68], [1.24, 15.56, 24.38], [1.43, 6.64, 2.02], [4.08, 6.66, 2.14], [4.09, 3.99, 2.63], [1.46, 4.0, 2.63], [1.4, 1.5, 3.69], [4.13, 1.52, 3.72], [1.39, 7.43, 4.55], [4.14, 7.44, 4.6], [1.41, 4.88, 5.31], [4.11, 4.88, 5.34], [4.1, 2.33, 6.21], [1.43, 2.33, 6.2], [4.11, 8.27, 7.12], [1.4, 8.27, 7.1], [4.12, 5.72, 7.86], [1.31, 5.71, 7.78], [1.4, 3.17, 8.64], [4.12, 3.19, 8.86], [1.41, 0.59, 9.58], [4.11, 0.58, 9.61], [3.99, 6.43, 10.4], [1.38, 6.52, 10.4], [1.7, 3.99, 11.26], [3.74, 2.0, 11.88], [1.15, 1.51, 12.14], [5.34, 5.65, 12.18], [3.91, 8.01, 13.36], [1.46, 7.74, 13.44], [4.03, 1.86, 14.38], [1.38, 1.87, 14.45], [1.34, 4.45, 15.01], [4.0, 4.55, 14.93], [4.02, 7.02, 15.98], [1.28, 7.0, 15.99], [4.04, 1.12, 16.89], [1.28, 1.04, 16.93], [3.99, 3.64, 17.63], [1.31, 3.62, 17.61], [1.31, 6.2, 18.5], [3.96, 6.19, 18.52], [1.29, 0.25, 19.4], [3.99, 0.24, 19.4], [1.28, 2.83, 20.2], [4.0, 2.82, 20.21], [3.95, 5.36, 20.98], [1.26, 5.36, 21.0], [3.98, 7.95, 21.88], [1.32, 7.9, 22.09], [1.43, 15.16, 2.03], [4.08, 15.19, 2.14], [4.08, 12.5, 2.63], [1.46, 12.51, 2.63], [1.4, 10.01, 3.68], [4.13, 10.02, 3.71], [1.39, 15.93, 4.58], [4.13, 15.94, 4.62], [1.41, 13.38, 5.34], [4.07, 13.39, 5.29], [4.06, 10.82, 6.19], [1.44, 10.84, 6.22], [4.09, 16.79, 7.07], [1.42, 16.79, 7.1], [4.06, 14.17, 7.91], [1.39, 14.2, 7.93], [1.4, 11.66, 8.75], [4.11, 11.69, 8.74], [1.43, 9.0, 9.59], [4.11, 9.1, 9.77], [4.03, 15.12, 10.49], [1.43, 15.14, 10.54], [1.36, 12.51, 11.33], [3.98, 12.3, 11.38], [1.83, 10.18, 11.94], [5.4, 14.01, 12.19], [3.92, 16.29, 13.5], [1.52, 16.44, 13.45], [3.98, 10.35, 14.32], [1.31, 10.37, 14.39], [1.34, 13.05, 14.9], [3.96, 12.95, 14.98], [4.03, 15.51, 15.99], [1.29, 15.55, 16.02], [4.0, 9.56, 16.89], [1.28, 9.61, 16.88], [3.98, 12.14, 17.6], [1.31, 12.17, 17.64], [1.31, 14.7, 18.5], [3.96, 14.72, 18.5], [1.29, 8.77, 19.39], [3.98, 8.76, 19.4], [1.28, 11.34, 20.2], [4.0, 11.34, 20.2], [3.96, 13.87, 20.97], [1.26, 13.87, 21.01], [3.98, 16.46, 21.88], [1.32, 16.42, 22.08], [2.77, 8.32, 3.0], [0.08, 5.72, 3.64], [2.76, 3.22, 4.5], [0.08, 0.62, 5.43], [2.75, 6.6, 6.21], [0.0, 4.0, 6.95], [2.79, 1.46, 7.9], [-0.0, 7.36, 8.72], [0.16, 2.36, 10.31], [2.68, 8.08, 11.35], [5.36, 0.84, 12.86], [2.63, 3.4, 13.37], [5.38, 6.4, 14.24], [2.69, 0.22, 15.33], [5.36, 2.84, 15.97], [2.66, 5.31, 16.8], [5.32, 7.86, 17.75], [2.66, 1.96, 18.56], [5.33, 4.49, 19.3], [2.6, 7.08, 20.22], [5.36, 1.12, 21.06], [2.62, 3.7, 21.84], [2.77, 16.84, 3.02], [0.08, 14.22, 3.66], [2.74, 11.72, 4.48], [0.08, 9.14, 5.42], [2.74, 15.07, 6.25], [0.07, 12.51, 7.05], [2.78, 9.96, 7.94], [0.06, 15.9, 8.78], [2.72, 13.37, 9.62], [0.19, 10.67, 10.44], [2.73, 16.9, 11.39], [4.12, 10.0, 12.08], [2.64, 11.91, 13.3], [5.36, 14.68, 14.3], [2.63, 8.7, 15.3], [5.33, 11.22, 15.97], [2.65, 13.83, 16.79], [5.33, 16.42, 17.72], [2.65, 10.47, 18.55], [5.33, 13.01, 19.27], [2.6, 15.6, 20.21], [5.36, 9.64, 21.06], [2.62, 12.22, 21.84], [2.63, 4.92, 9.35], [4.06, 4.07, 11.12]], "top_of_the_easiest_route_A": [[1.49, 0.48, 1.1], [3.96, 0.62, 1.16], [1.39, 1.93, 22.72], [4.0, 2.03, 22.74], [3.91, 4.52, 23.6], [1.41, 4.79, 23.68], [4.14, 7.03, 24.36], [0.13, 2.95, 24.47], [1.49, 9.0, 1.1], [3.96, 9.14, 1.16], [1.39, 10.44, 22.72], [4.0, 10.54, 22.74], [3.91, 13.04, 23.6], [1.41, 13.3, 23.68], [4.14, 15.54, 24.36], [0.13, 11.46, 24.47], [2.83, 5.17, 0.98], [0.07, 2.16, 1.95], [5.24, 6.17, 22.59], [2.83, 0.36, 23.68], [1.24, 7.05, 24.38], [2.83, 13.69, 0.98], [0.07, 10.68, 1.95], [5.24, 14.68, 22.59], [2.83, 8.87, 23.68], [1.24, 15.56, 24.38], [1.44, 6.64, 2.03], [4.11, 6.64, 2.13], [4.11, 3.98, 2.62], [1.49, 3.98, 2.64], [1.43, 1.48, 3.67], [4.17, 1.47, 3.72], [1.43, 7.38, 4.58], [4.17, 7.4, 4.61], [1.47, 4.83, 5.3], [4.16, 4.83, 5.32], [4.15, 2.29, 6.21], [1.51, 2.26, 6.19], [4.17, 8.22, 7.08], [1.46, 8.2, 7.1], [4.18, 5.64, 7.88], [1.44, 5.63, 7.87], [1.48, 3.07, 8.69], [4.2, 3.09, 8.72], [1.51, 0.51, 9.61], [4.14, 0.54, 9.75], [4.02, 6.55, 10.31], [1.42, 6.36, 10.43], [1.62, 3.83, 11.32], [4.02, 3.23, 11.84], [0.92, 1.15, 12.17], [3.75, 5.66, 12.81], [3.87, 8.04, 13.43], [1.18, 7.96, 13.37], [3.85, 2.04, 14.29], [1.33, 2.05, 14.3], [1.18, 4.59, 15.12], [3.98, 4.6, 15.15], [3.92, 7.09, 16.03], [1.21, 7.04, 15.99], [3.95, 1.13, 16.85], [1.22, 1.11, 16.89], [3.94, 3.67, 17.65], [1.25, 3.65, 17.63], [1.24, 6.25, 18.53], [3.91, 6.24, 18.54], [1.25, 0.28, 19.39], [3.95, 0.27, 19.39], [1.25, 2.85, 20.2], [3.98, 2.84, 20.2], [3.93, 5.38, 20.98], [1.24, 5.37, 21.0], [3.97, 7.95, 21.89], [1.3, 7.92, 22.1], [1.44, 15.16, 2.03], [4.11, 15.16, 2.13], [4.1, 12.49, 2.63], [1.48, 12.5, 2.64], [1.42, 9.99, 3.68], [4.16, 9.99, 3.71], [1.44, 15.89, 4.57], [4.17, 15.92, 4.61], [1.46, 13.35, 5.31], [4.15, 13.34, 5.31], [4.13, 10.78, 6.2], [1.5, 10.78, 6.22], [4.16, 16.72, 7.1], [1.48, 16.75, 7.07], [4.19, 14.13, 7.86], [1.48, 14.16, 7.92], [1.49, 11.62, 8.7], [4.23, 11.59, 8.69], [1.44, 8.98, 9.6], [4.12, 9.04, 9.78], [4.07, 15.02, 10.46], [1.45, 14.92, 10.43], [1.67, 12.48, 11.29], [4.08, 12.23, 11.39], [1.71, 10.08, 11.9], [5.36, 14.01, 12.23], [3.84, 16.43, 13.46], [1.45, 16.22, 13.39], [3.96, 10.39, 14.33], [1.12, 10.4, 14.28], [1.29, 13.04, 14.88], [3.89, 13.01, 14.95], [3.92, 15.61, 15.97], [1.23, 15.63, 16.03], [3.92, 9.62, 16.84], [1.21, 9.64, 16.87], [3.92, 12.2, 17.6], [1.26, 12.2, 17.61], [1.25, 14.75, 18.49], [3.91, 14.74, 18.49], [1.25, 8.79, 19.37], [3.93, 8.81, 19.41], [1.25, 11.37, 20.19], [3.97, 11.35, 20.19], [3.93, 13.89, 20.97], [1.25, 13.88, 21.0], [3.97, 16.46, 21.87], [1.3, 16.43, 22.08], [2.79, 8.29, 3.01], [0.1, 5.69, 3.64], [2.82, 3.17, 4.49], [0.13, 0.58, 5.4], [2.8, 6.51, 6.24], [0.14, 3.94, 6.96], [2.85, 1.38, 7.9], [0.08, 7.31, 8.75], [0.19, 2.25, 10.35], [2.6, 7.97, 11.45], [4.94, 1.14, 12.57], [2.56, 3.84, 13.51], [5.3, 6.36, 14.34], [2.56, 0.31, 15.25], [5.28, 2.83, 15.96], [2.58, 5.36, 16.87], [5.24, 7.94, 17.74], [2.61, 1.98, 18.54], [5.3, 4.52, 19.3], [2.56, 7.12, 20.23], [5.34, 1.14, 21.05], [2.6, 3.71, 21.84], [2.8, 16.81, 3.02], [0.11, 14.21, 3.64], [2.8, 11.68, 4.5], [0.13, 9.1, 5.44], [2.8, 15.03, 6.24], [0.14, 12.49, 6.99], [2.83, 9.87, 7.95], [0.12, 15.9, 8.71], [2.92, 13.25, 9.5], [0.18, 10.8, 10.37], [2.7, 16.64, 11.38], [4.03, 9.9, 12.06], [2.63, 11.84, 13.3], [5.24, 14.8, 14.29], [2.52, 8.74, 15.22], [5.27, 11.29, 15.96], [2.58, 13.88, 16.76], [5.26, 16.44, 17.7], [2.6, 10.5, 18.52], [5.28, 13.03, 19.28], [2.57, 15.62, 20.2], [5.34, 9.66, 21.06], [2.61, 12.22, 21.84], [2.8, 4.76, 9.48], [5.23, 5.07, 11.35]]}, "notes_on_the_results": {"doubts": ["For the Ni interstitial, at the boundary: its lowest form has an atom on another element's site, and might come apart.", "For the Ni interstitial, at the boundary: its route along [001] passes a form with an atom on another element's site, and such routes weren't sought systematically.", "For the Ni interstitial, in the perfect crystal: its route in any direction passes a form with an atom on another element's site, and such routes weren't sought systematically."]}, "run_times": ["search for forms and paths on the learned potential PET-MAD (169 atoms): 7,740 s on 16 vCPUs (Intel Xeon).", "r²SCAN relaxations of forms, paths and saddles in the DFT code, 26 runs (97 to 169 atoms): 223 to 2,364 s each on 8 vCPUs (AMD EPYC, Intel Xeon).", "search for forms and paths on the learned potential PET-MAD, 7 runs (97 to 169 atoms): 4 to 3,344 s each on 8 vCPUs (AMD EPYC).", "r²SCAN single point, with a search for lower electronic states, in the DFT code, 20 runs (168 to 169 atoms): 30 to 42 s each on one H200.", "PBEsol stresses of the perfect crystal, for its lattice, in the DFT code (3 atoms): 6 s on 16 vCPUs (AMD EPYC).", "PBEsol single point, with a search for lower electronic states, in the DFT code, 4 runs (168 to 169 atoms): 17 to 24 s each on one H200.", "RPBE stresses of the perfect crystal, for its lattice, in the DFT code (3 atoms): 6 s on 16 vCPUs (AMD EPYC).", "RPBE single point, with a search for lower electronic states, in the DFT code, 4 runs (168 to 169 atoms): 18 to 21 s each on one H200.", "r²SCAN single point, with a search for lower electronic states, in the DFT code, 8 runs (96 to 97 atoms): 339 to 528 s each on 8 vCPUs (AMD EPYC).", "PBEsol single point, with a search for lower electronic states, in the DFT code, 3 runs (96 to 97 atoms): 146 to 212 s each on 8 vCPUs (AMD EPYC, Intel Xeon).", "RPBE single point, with a search for lower electronic states, in the DFT code, 3 runs (96 to 97 atoms): 197 to 233 s each on 8 vCPUs (AMD EPYC)."]}